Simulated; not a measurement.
{"material": "Fm-3m HgF₂(110) on Cmm2 V₂MoO₈(010)", "family": "junctions of semiconductors and insulators", "design": {"substrate": "V2MoO8", "film": "HgF2", "fit": 1}, "method": "One abrupt interface between two stoichiometric slabs in vacuum, at 0 K, with the film strained to the substrate. Indices are on the axes of each space group's standard setting. Each crystal was relaxed beforehand in r²SCAN+rVV10 in VASP. The learned potential PET-MAD ranked its faces and endings, and with D3 chose the arrangement, and but for magnetic metals and some other magnets set the film's thinning and inner displacements and each slab's far face, which DFT holds as they are. r²SCAN+rVV10 in our DFT code (PAW, 480 eV, dipole correction) relaxed up to 6 Å on each side of the interface, and the same atoms of each slab alone, for up to three pairs of endings. The values are those of the pair with the highest work of separation less the cost of its two cuts, which is the potential's less what the bare slabs gain in DFT. Band edges are those of the unstrained bulk crystals in HSE06, plus any spin–orbit shift from r²SCAN in VASP, lined up by the atoms' potentials in each slab's middle, and followed to the interface along any field there.", "check_against_measurements": {"summary": "The valence offsets were compared with published measurements on 103 pairs, whatever face was measured, and the conduction offsets on 40, many of them derived from measured gaps. They were 0.91 and 0.93 eV off (root mean square). Half of the valence offsets were within 0.38 eV, but 19 missed by over 1 eV, and the worst by 3.9 eV. Sorted afterwards, those with a face that is said to be made neutral by a partly filled plane, or with a warning of a field, did no better than predicting no change, and those with a gap of over 6 eV were about 1.2 eV off. The work and the dipole are unchecked. About a fifth of the library was added after this comparison: most of its magnets, ordered alloys and semimetals, every crystal of over 24 atoms, and those with Pr, Nd or a noble gas.", "properties": {"valence offset": {"bar": "missed, with a mean error in a change of 0.92 eV, against a bar of 0.35 and 1.76 for predicting no change", "least_change_taken_as_resolved": "0.95 eV"}, "conduction offset": {"bar": "missed, with a mean error in a change of 0.70 eV, against a bar of 0.35 and 1.42 for predicting no change", "least_change_taken_as_resolved": "0.95 eV"}}}, "known_limit": "Our DFT code often warns that a k-mesh, which is shifted off Γ, lacks the crystal's symmetry. For 107 bulk crystals with that warning, the HSE06 gaps were within 0.1 eV of VASP's. Its effect on the slabs is untested.", "warnings": ["Nothing tests how far the two crystals would react in time, or whether this interface could be grown. Other faces, endings or oxygen contents can give very different values."], "caution": "Some of these results are doubtful; see the notes after them.", "substrate": {"formula": "V2MoO8", "space_group": "Cmm2", "lattice_lengths_A": [3.654, 19.198, 3.999], "face": "(010)", "cells_in_the_ending": 1, "outer_planes_before_relaxing": "O, VO at 0.4 Å, O at 2.1 Å", "on_the_relaxed_bare_face": "each element's outermost atom lies at a depth of 0.0 Å for O, 0.4 Å for V and 4.0 Å for Mo", "hse06_gap_eV": 1.95, "r2scan_rvv10_gap_without_spin_orbit_coupling_eV": 1.01, "spin_orbit_coupling_included": true, "bare_ionisation_energy_eV": 8.08, "bare_electron_affinity_eV": 6.13}, "film": {"formula": "HgF2", "space_group": "Fm-3m", "lattice_lengths_A": [5.54, 5.54, 5.54], "face": "(110)", "cells_in_the_ending": 1, "outer_planes_before_relaxing": "HgF₂, HgF₂ at 2.0 Å", "on_the_relaxed_bare_face": "each element's outermost atom lies at a depth of 0.0 Å for F and 0.1 Å for Hg", "note": "The lattice lengths are the unstrained crystal's, and the bare levels the strained film's.", "hse06_gap_eV": 2.48, "r2scan_rvv10_gap_without_spin_orbit_coupling_eV": 1.44, "spin_orbit_coupling_included": true, "bare_ionisation_energy_eV": 8.26, "bare_electron_affinity_eV": 5.78}, "fit": "2 cells of HgF₂(110) on 3 of V₂MoO₈(010), with [1-10] along [001], in 43.8 Å² and 171 atoms; the film is strained by +2.1% and −1.1% in the plane and −0.9% along its normal", "values": {"valence_offset_eV": -0.7, "conduction_offset_eV": -0.16, "work_of_separation_J_per_m2": 1.16, "shortest_distance_across_A": 1.88, "interface_dipole_eV": -0.51, "alignment": "staggered (type II), with the lower conduction edge in HgF₂ and the higher valence edge in V₂MoO₈"}, "standard_errors": {}, "definitions": {"valence_offset_eV": "The film's valence edge less the substrate's.", "conduction_offset_eV": "The film's conduction edge less the substrate's.", "work_of_separation_J_per_m2": "The energy to part the interface into two relaxed slabs, with the film still strained.", "shortest_distance_across_A": "The shortest distance between an atom of the substrate and one of the film.", "interface_dipole_eV": "How far joining raises the film's levels against the substrate's, from where a common vacuum level puts them."}, "search": ["the learned potential PET-MAD, with D3's dispersion, relaxed 32 placings, and has a work of separation of 1.05 J/m² for this one", "V₂MoO₈ ends, before relaxing and in one cell of its face, in O, VO at 0.4 Å, O at 2.1 Å", "HgF₂ ends, before relaxing and in one cell of its face, in HgF₂, HgF₂ at 2.0 Å"], "other_endings": [], "bonding": "shortest distance across 1.88 Å (F–V, the film's atom first); contacts within 1.17 times their covalent radii and 0.7 Å of both atoms' shortest: F–V 6.8 per nm² at 1.88–2.06 Å, Hg–O 4.6 per nm² at 2.19–2.21 Å", "structure": {"cell_A": [[0.0, 3.999, 0.0], [-10.963, 0.0, 0.0], [0.0, 0.0, 64.0]], "symbols": "O V O O Mo O O O O V O O V O O Mo O O O O V O O V O O Mo O O O O V O O V O O Mo O O O O V O O V O O Mo O O O O V O O V O O Mo O O O O V O O V O O Mo O O O O V O O V O O Mo O O O O V O O V O O Mo O O O O V O Hg F F Hg F F Hg F F Hg F F Hg F F Hg F F Hg F F Hg F F Hg F F Hg F F Hg F F Hg F F Hg F F Hg F F Hg F F Hg F F Hg F F Hg F F Hg F F Hg F F Hg F F Hg F F Hg F F Hg F F", "substrate_atoms": 99, "positions_from_the_learned_potential_A": [[-5.6, 3.45, 6.76], [-3.59, 3.78, 7.17], [-7.37, 1.37, 6.93], [-7.31, 3.6, 8.9], [-7.44, 3.91, 10.77], [-7.39, 1.61, 10.77], [-5.54, 3.53, 10.78], [-3.65, 3.6, 12.64], [-7.31, 1.58, 14.36], [-7.31, 3.97, 14.37], [-5.48, 3.65, 14.77], [-7.31, 3.65, 16.35], [-5.48, 3.97, 16.75], [-5.48, 1.58, 16.76], [-5.48, 3.6, 18.48], [-5.48, 3.9, 20.36], [-5.48, 1.6, 20.36], [-7.31, 3.53, 20.36], [-5.48, 3.6, 22.24], [-5.48, 1.58, 23.96], [-5.48, 3.97, 23.97], [-7.31, 3.65, 24.37], [-5.48, 3.65, 25.95], [-3.65, 3.97, 26.35], [-7.31, 1.58, 26.36], [-7.31, 3.6, 28.08], [-7.48, 3.9, 29.99], [-7.42, 1.6, 30.0], [-5.58, 3.52, 29.86], [-3.88, 3.64, 31.78], [-7.23, 1.47, 33.78], [-7.12, 3.86, 33.64], [-5.44, 3.57, 33.83], [-1.95, 3.45, 6.76], [-10.89, 3.78, 7.17], [-3.72, 1.37, 6.93], [-3.66, 3.6, 8.9], [-3.78, 3.91, 10.77], [-3.74, 1.61, 10.77], [-1.88, 3.53, 10.78], [-0.0, 3.6, 12.64], [-3.65, 1.58, 14.36], [-3.65, 3.97, 14.37], [-1.83, 3.65, 14.77], [-3.65, 3.65, 16.35], [-1.83, 3.97, 16.75], [-1.83, 1.58, 16.76], [-1.83, 3.6, 18.48], [-1.83, 3.9, 20.36], [-1.83, 1.6, 20.36], [-3.65, 3.53, 20.36], [-1.83, 3.6, 22.24], [-1.83, 1.58, 23.96], [-1.83, 3.97, 23.97], [-3.65, 3.65, 24.37], [-1.83, 3.65, 25.95], [-0.0, 3.97, 26.35], [-3.65, 1.58, 26.36], [-3.65, 3.6, 28.08], [-3.85, 3.92, 29.93], [-3.76, 1.62, 29.92], [-1.9, 3.55, 30.08], [-10.7, 3.59, 31.75], [-3.57, 1.59, 33.67], [-3.37, 3.92, 33.45], [-1.77, 3.7, 33.2], [-9.26, 3.45, 6.76], [-7.24, 3.78, 7.17], [-0.07, 1.37, 6.93], [-0.0, 3.6, 8.9], [-0.13, 3.91, 10.77], [-0.09, 1.61, 10.77], [-9.19, 3.53, 10.78], [-7.31, 3.6, 12.64], [-10.96, 1.58, 14.36], [-10.96, 3.97, 14.37], [-9.14, 3.65, 14.77], [-10.96, 3.65, 16.35], [-9.14, 3.97, 16.75], [-9.14, 1.58, 16.76], [-9.14, 3.6, 18.48], [-9.14, 3.9, 20.36], [-9.14, 1.6, 20.36], [-10.96, 3.53, 20.36], [-9.14, 3.6, 22.24], [-9.14, 1.58, 23.96], [-9.14, 3.97, 23.97], [-10.96, 3.65, 24.37], [-9.14, 3.65, 25.95], [-7.31, 3.97, 26.35], [-10.96, 1.58, 26.36], [-10.96, 3.6, 28.08], [-0.16, 3.91, 29.95], [-0.12, 1.61, 29.93], [-9.19, 3.5, 29.84], [-7.33, 3.62, 31.86], [-10.79, 1.53, 33.54], [-10.76, 3.92, 33.5], [-9.11, 3.5, 34.0], [-1.58, 3.97, 57.13], [-0.27, 1.54, 57.23], [-2.91, 2.41, 57.24], [-4.33, 1.96, 55.19], [-3.0, 0.18, 55.12], [-0.17, 3.73, 55.12], [-1.59, 3.95, 53.18], [-0.23, 1.87, 53.18], [-2.95, 2.04, 53.18], [-4.33, 1.95, 51.25], [-2.96, 3.95, 51.25], [-0.22, 3.95, 51.25], [-1.59, 3.95, 49.31], [-0.22, 1.95, 49.31], [-2.96, 1.95, 49.31], [-9.81, 1.95, 47.37], [-2.96, 3.95, 47.37], [-0.22, 3.95, 47.37], [-1.59, 3.95, 45.42], [-0.22, 1.95, 45.42], [-2.96, 1.95, 45.42], [-4.33, 1.95, 43.48], [-2.96, 3.95, 43.48], [-0.22, 3.95, 43.48], [-1.59, 3.95, 41.54], [-0.22, 1.95, 41.54], [-2.96, 1.95, 41.54], [-4.24, 1.84, 39.56], [-3.01, 3.78, 39.53], [-0.28, 0.04, 39.59], [-1.56, 3.93, 37.49], [-0.3, 2.17, 37.57], [-2.96, 1.57, 37.43], [-4.83, 1.76, 35.47], [-3.32, 3.63, 35.37], [-0.45, 3.53, 35.21], [-7.07, 3.97, 57.13], [-5.75, 1.54, 57.23], [-8.39, 2.41, 57.24], [-9.81, 1.96, 55.19], [-8.48, 0.18, 55.12], [-5.66, 3.73, 55.12], [-7.07, 3.95, 53.18], [-5.71, 1.87, 53.18], [-8.43, 2.04, 53.18], [-9.81, 1.95, 51.25], [-8.44, 3.95, 51.25], [-5.7, 3.95, 51.25], [-7.07, 3.95, 49.31], [-5.7, 1.95, 49.31], [-8.44, 1.95, 49.31], [-4.33, 1.95, 47.37], [-8.44, 3.95, 47.37], [-5.7, 3.95, 47.37], [-7.07, 3.95, 45.42], [-5.7, 1.95, 45.42], [-8.44, 1.95, 45.42], [-9.81, 1.95, 43.48], [-8.44, 3.95, 43.48], [-5.7, 3.95, 43.48], [-7.07, 3.95, 41.54], [-5.7, 1.95, 41.54], [-8.44, 1.95, 41.54], [-9.91, 2.02, 39.61], [-8.55, 0.03, 39.75], [-5.65, 3.95, 39.5], [-7.22, 0.09, 37.84], [-5.66, 1.83, 37.4], [-8.26, 2.12, 37.95], [-9.39, 2.11, 35.74], [-9.47, 0.25, 36.78], [-7.14, 3.43, 35.61]], "relaxed_positions_A": [[-5.6, 3.45, 6.76], [-3.59, 3.78, 7.17], [-7.37, 1.37, 6.93], [-7.31, 3.6, 8.9], [-7.44, 3.91, 10.77], [-7.39, 1.61, 10.77], [-5.54, 3.53, 10.78], [-3.65, 3.6, 12.64], [-7.31, 1.58, 14.36], [-7.31, 3.97, 14.37], [-5.48, 3.65, 14.77], [-7.31, 3.65, 16.35], [-5.48, 3.97, 16.75], [-5.48, 1.58, 16.76], [-5.48, 3.6, 18.48], [-5.48, 3.9, 20.36], [-5.48, 1.6, 20.36], [-7.31, 3.53, 20.36], [-5.48, 3.6, 22.24], [-5.48, 1.58, 23.96], [-5.48, 3.97, 23.97], [-7.31, 3.65, 24.37], [-5.48, 3.65, 25.95], [-3.65, 3.97, 26.35], [-7.31, 1.58, 26.36], [-7.31, 3.6, 28.08], [-7.49, 3.88, 29.97], [-7.44, 1.58, 30.01], [-5.59, 3.5, 29.87], [-3.87, 3.64, 31.78], [-7.24, 1.45, 33.78], [-7.13, 3.83, 33.62], [-5.44, 3.53, 33.83], [-1.95, 3.45, 6.76], [-10.89, 3.78, 7.17], [-3.72, 1.37, 6.93], [-3.66, 3.6, 8.9], [-3.78, 3.91, 10.77], [-3.74, 1.61, 10.77], [-1.88, 3.53, 10.78], [0.0, 3.6, 12.64], [-3.65, 1.58, 14.36], [-3.65, 3.97, 14.37], [-1.83, 3.65, 14.77], [-3.65, 3.65, 16.35], [-1.83, 3.97, 16.75], [-1.83, 1.58, 16.76], [-1.83, 3.6, 18.48], [-1.83, 3.9, 20.36], [-1.83, 1.6, 20.36], [-3.65, 3.53, 20.36], [-1.83, 3.6, 22.24], [-1.83, 1.58, 23.96], [-1.83, 3.97, 23.97], [-3.65, 3.65, 24.37], [-1.83, 3.65, 25.95], [0.0, 3.97, 26.35], [-3.65, 1.58, 26.36], [-3.65, 3.6, 28.08], [-3.86, 3.9, 29.93], [-3.79, 1.61, 29.93], [-1.91, 3.53, 30.07], [-10.68, 3.57, 31.76], [-3.58, 1.57, 33.68], [-3.38, 3.9, 33.46], [-1.78, 3.69, 33.22], [-9.26, 3.45, 6.76], [-7.24, 3.78, 7.17], [-0.07, 1.37, 6.93], [-0.0, 3.6, 8.9], [-0.13, 3.91, 10.77], [-0.09, 1.61, 10.77], [-9.19, 3.53, 10.78], [-7.31, 3.6, 12.64], [-10.96, 1.58, 14.36], [-10.96, 3.97, 14.37], [-9.14, 3.65, 14.77], [-10.96, 3.65, 16.35], [-9.14, 3.97, 16.75], [-9.14, 1.58, 16.76], [-9.14, 3.6, 18.48], [-9.14, 3.9, 20.36], [-9.14, 1.6, 20.36], [-10.96, 3.53, 20.36], [-9.14, 3.6, 22.24], [-9.14, 1.58, 23.96], [-9.14, 3.97, 23.97], [-10.96, 3.65, 24.37], [-9.14, 3.65, 25.95], [-7.31, 3.97, 26.35], [-10.96, 1.58, 26.36], [-10.96, 3.6, 28.08], [-0.18, 3.89, 29.94], [-0.15, 1.59, 29.95], [-9.2, 3.49, 29.84], [-7.35, 3.6, 31.87], [-10.79, 1.5, 33.52], [-10.77, 3.9, 33.48], [-9.1, 3.47, 34.05], [-1.6, 3.96, 57.07], [-0.28, 1.53, 57.18], [-2.92, 2.4, 57.18], [-4.34, 1.95, 55.13], [-3.01, 0.17, 55.06], [-0.19, 3.73, 55.06], [-1.6, 3.95, 53.12], [-0.24, 1.86, 53.12], [-2.96, 2.04, 53.12], [-4.34, 1.95, 51.19], [-2.97, 3.95, 51.19], [-0.23, 3.95, 51.19], [-1.6, 3.95, 49.25], [-0.23, 1.95, 49.25], [-2.97, 1.95, 49.25], [-9.82, 1.95, 47.31], [-2.97, 3.95, 47.31], [-0.23, 3.95, 47.31], [-1.6, 3.95, 45.37], [-0.23, 1.95, 45.37], [-2.97, 1.95, 45.37], [-4.34, 1.95, 43.43], [-2.97, 3.95, 43.43], [-0.23, 3.95, 43.43], [-1.6, 3.95, 41.48], [-0.23, 1.95, 41.48], [-2.97, 1.95, 41.48], [-4.24, 1.82, 39.49], [-3.01, 3.76, 39.49], [-0.32, 0.05, 39.54], [-1.58, 3.91, 37.41], [-0.34, 2.13, 37.54], [-2.96, 1.58, 37.4], [-4.91, 1.79, 35.44], [-3.34, 3.62, 35.38], [-0.45, 3.53, 35.21], [-7.08, 3.96, 57.07], [-5.76, 1.53, 57.18], [-8.4, 2.4, 57.18], [-9.82, 1.95, 55.13], [-8.49, 0.17, 55.06], [-5.67, 3.73, 55.06], [-7.08, 3.95, 53.12], [-5.72, 1.86, 53.12], [-8.45, 2.04, 53.12], [-9.82, 1.95, 51.19], [-8.45, 3.95, 51.19], [-5.71, 3.95, 51.19], [-7.08, 3.95, 49.25], [-5.71, 1.95, 49.25], [-8.45, 1.95, 49.25], [-4.34, 1.95, 47.31], [-8.45, 3.95, 47.31], [-5.71, 3.95, 47.31], [-7.08, 3.95, 45.37], [-5.71, 1.95, 45.37], [-8.45, 1.95, 45.37], [-9.82, 1.95, 43.43], [-8.45, 3.95, 43.43], [-5.71, 3.95, 43.43], [-7.08, 3.95, 41.48], [-5.71, 1.95, 41.48], [-8.45, 1.95, 41.48], [-9.94, 2.02, 39.54], [-8.59, 0.03, 39.73], [-5.66, 3.9, 39.5], [-7.22, 0.08, 37.83], [-5.66, 1.81, 37.42], [-8.25, 2.1, 37.95], [-9.37, 2.08, 35.72], [-9.48, 0.27, 36.81], [-7.09, 3.42, 35.63]], "largest_force_eV_per_A": 0.156}, "notes_on_the_results": {"warnings": ["The joined cell has rearranged, moving an atom of F in HgF₂ by 1.6 Å, and another search could end elsewhere."]}, "run_times": ["structure search with the learned potential PET-MAD and D3 (171 atoms): 494 s on 16 vCPUs (Intel Xeon).", "r²SCAN+rVV10 potentials and edges of a bulk crystal in our DFT code, 2 runs (3 to 11 atoms): 5 to 14 s each on 16 vCPUs (AMD EPYC, Intel Xeon).", "HSE06 band edges of a bulk crystal in our DFT code, 2 runs (3 to 11 atoms): 7 to 19 s each on 16 vCPUs (AMD EPYC, Intel Xeon).", "r²SCAN+rVV10 relaxation of a slab in our DFT code, 3 runs (72 to 171 atoms): 78 to 836 s each on 16 vCPUs (Intel Xeon).", "r²SCAN+rVV10 single point of a slab in our DFT code, 3 runs (72 to 171 atoms): 50 to 321 s each on 16 vCPUs (Intel Xeon)."]}